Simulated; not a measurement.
{"formula": "Ba2Al2O5", "space_group": "Imma", "property": "dielectric response", "method": {"name": "r²SCAN perturbation theory, at 0 K", "program": "dft", "known_error": "In our tests against measurements, in r²SCAN, electronic permittivities of main-group and closed-shell compounds were typically 4% too high (65 crystals)."}, "notes": ["The indices and the reflectance, at normal incidence, hold well below the gap and above the vibrations, and the polarisability is by Clausius and Mossotti's relation. A single permittivity is a mean over directions, and the single index and the reflectance follow from the mean electronic permittivity. The principal indices are listed lowest first, and the birefringence is their spread.", "Tensors have x along a and y in the plane of a and b, and a Born tensor is that of the atom at its site's listed position, with a row for each direction of the field. An element's sites are numbered in the structure's order.", "The listed frequencies are harmonic, at Γ and transverse, with each degenerate set given once, and a negative one is imaginary. Stability away from Γ wasn't calculated.", "The remaining notes are on the crystal's structure and ground state.", "The gap in r²SCAN is typically 20 to 30% too narrow, by our tests."], "values": {"static_permittivity": null, "electronic_permittivity": 3.71, "ionic_permittivity": null, "refractive_index": 1.93, "principal_refractive_indices": [1.924, 1.924, 1.928], "birefringence": 0.004, "reflectance_below_the_gap": 0.1, "electronic_polarisability_Å3_per_formula_unit": 13.9, "static_permittivity_tensor": null, "electronic_permittivity_tensor": [[3.7, 0, 0], [0, 3.72, 0], [0, 0, 3.7]], "born_charges_e": [{"site": "Ba", "mean": 2.71, "tensor": [[2.81, 0, 0], [0, 2.42, -0.16], [0, -0.17, 2.89]]}, {"site": "Al1", "mean": 3.19, "tensor": [[3.21, 0, 0], [0, 3.07, 0.06], [0, -0.06, 3.29]]}, {"site": "Al2", "mean": 2.62, "tensor": [[2.53, 0, 0], [0, 3.14, 0], [0, 0, 2.18]]}, {"site": "O1", "mean": -2.16, "tensor": [[-2.43, 0, -0.28], [0, -2.12, 0], [-0.25, 0, -1.94]]}, {"site": "O2", "mean": -2.36, "tensor": [[-2.52, 0, -0.01], [0, -1.96, 0], [-0.02, 0, -2.59]]}, {"site": "O3", "mean": -2.17, "tensor": [[-1.95, 0, 0], [0, -2.5, -0.26], [0, -0.26, -2.07]]}], "infrared_active_frequencies_cm-1": [109, 124, 138, 164, 173, 182, 207, 211, 211, 240, 256, 264, 275, 353, 383, 397, 415, 429, 456, 471, 512, 647, 767, 889, 927], "permittivity_that_each_adds": null, "other_optical_frequencies_cm-1": [-87, 79, 108, 109, 130, 136, 138, 146, 172, 229, 283, 295, 300, 314, 354, 376, 383, 385, 396, 428, 487, 488, 496, 591, 700, 752], "highest_polar_longitudinal_frequency_cm-1": 939}, "structure": {"cell": {"a": 5.687, "b": 14.811, "c": 5.812}, "sites": [["Ba", "8h", 0, 0.1184, 0.5072], ["Al", "4a", 0, 0, 0], ["Al", "4e", 0, 0.25, 0.0748], ["O", "4c", 0.25, 0.25, 0.25], ["O", "8g", 0.25, 0.0063, 0.25], ["O", "8h", 0, 0.1399, 0.9576]], "relaxed_in": "r²SCAN", "starting_structure": "a guess, made by putting other elements into a known structure and scaling its cell"}, "ground_state": {"method": "r²SCAN", "program": "dft", "energy_above_hull_meV_per_atom": 141, "magnetic_order": "none"}, "notes_on_the_results": {"notes": ["The static permittivity is too unsure to count as a result. A vibration at Γ is imaginary, at 87i cm⁻¹, so in r²SCAN the crystal would distort, unless zero-point motion or heat holds it. The ions' response holds only at a minimum. Moving the atoms along the vibration at 87i cm⁻¹ would lower the space group to C2/c. As calculated, the static permittivity would be 24.6 along a, 19.9 along b and 24.6 along c, with a mean of 23.0.", "The lowest optical vibration's kinetic energy is 100% O, and the highest one's 89% O and 11% Al.", "By site, the lowest vibration's kinetic energy is 100% O2.", "The structure's symmetry forbids piezoelectricity.", "The remaining notes are on the crystal's structure and ground state.", "The crystal's relaxation began in space group Ima2 with 18 atoms in the primitive cell, and ended within 0.03 Å of the higher symmetry of space group Imma."]}, "run_times": {"this_property": ["r²SCAN DFPT Γ-point phonons, permittivity and Born charges with their ground state (18 atoms, 36 k-points, further k-points of its own for the field's response): 25 s on 16 vCPUs (AMD EPYC)."]}}